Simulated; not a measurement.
{"formula": "ScRhGa2", "space_group": "Cmcm", "property": "Bader charges", "method": {"name": "r²SCAN, with Bader's analysis of the density", "program": "our DFT code", "known_error": "In our tests on over 100 crystals, our DFT code's and VASP's mean charges of an element differed by 0.01 e in the median, and by about 0.3 e at most, in perchlorates, where our DFT code's match a calculation with all the electrons."}, "notes": ["A Bader charge is not an oxidation state: in a salt it's usually smaller, and in an alloy it also counts how the atoms share the space.", "Our own script averages the atoms' charges, and gives any maximum of the density on a bond between two like atoms of a non-metal or metalloid to those atoms.", "Electrons between the atoms, as in an electride, count as an atom's unless the density has a maximum there."], "structure": {"cell": {"a": 4.211, "b": 9.624, "c": 6.518}, "sites": [["Sc", "4c", 0, 0.0808, 0.25], ["Rh", "4c", 0, 0.7981, 0.25], ["Ga", "8f", 0, 0.3674, 0.051]], "relaxed_in": "r²SCAN", "starting_structure": "a guess, made by putting other elements into a structure that a learned potential had relaxed, and scaling its cell"}, "values": {"mean_charges_e": {"Sc": 1.6, "Rh": -1.36, "Ga": -0.12}, "mean_basin_volumes_Å3": {"Sc": 11.4, "Rh": 21.4, "Ga": 16.6}}, "ground_state": {"method": "r²SCAN", "program": "our DFT code", "energy_above_hull_meV_per_atom": 25, "magnetic_order": "none"}, "run_times": {"this_property": ["Our DFT code, r²SCAN single point with Bader charges (8 atoms, 750 k-points): 68 s on 4 vCPUs (Intel Xeon)."]}}